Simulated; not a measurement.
{"series": "W clusters on bare rutile TiO₂(110)", "what_changes": "the number of atoms", "about": "These values are gathered from the members' own records, and the series may have further members that aren't given here. A pair of members is compared in the methods that have both. The methods disagree on it if two put it in opposite orders, each by more than any stated margin, and it's otherwise too close to tell if one is within that margin. Signs are counted likewise. A percentage is null where the mean size is within the margin. Agreement between methods doesn't show that they're right.", "quantities": [{"quantity": "binding of the last atom, against a lone adatom, in eV", "methods_and_checks": ["Slab DFT in our DFT code, on the lowest flat and heaped clusters that a search with learned potentials and DFT found. Each semilocal method relaxed those, and any hybrid's or VASP's values are single points. A positive binding is a gain. One that breaks or much stretches a bond of the slab counts as reacted, and is used only where no other was found, or where most clusters react. A cluster is heaped if an atom sits on top of others, or stands over 1.2 Å above one and clearly further from the slab, so an upright one counts. Any other is called flat, and can be tilted, puckered or even three-dimensional. Either may be a saddle. This method missed our own marks against measurements. In r²SCAN+rVV10, dimers' binding on metals had a median error of 47% (0.09 eV; always guessing the measured median gives 34%), too strong in 6 of 14, with the right sign in 10 of 11 changes over 0.1 eV. Lone atoms' binding, nearly all on metals, had a median error of 26% (0.53 eV; always guessing the measured median gives 15%), too strong in 21 of 26, with the right sign in 48 of 62 changes over 0.1 eV. Whether the flat cluster of six is the lower gave the observed wetting in 50 of 59 pairs, and wrongly said 'wets' in 9 and 'does not wet' in 0, while guessing that metals alone are wetted gets 50. No nitride, silica or passivated face was among these. The search can miss a form's lowest cluster, and the slab, its mesh or a sheet's cell can be too small. A search of twice the effort from another seed, on 25 random pairs whose surface mostly stays intact, ended over 0.1 eV lower for 8 of 129 structures and as much higher for 1 (by at most 1.2 eV, or 11% of that one's binding against free atoms). It found 6 forms that the first hadn't, and missed 3. With a denser mesh (and a metal one layer thicker) or a wider sheet, the binding per atom of 12 clusters of four against free atoms moved by at most 0.09 eV (2%). Heaped less flat moved by at most 0.11 eV (10% of its mean size), but for one case whose new search missed the lowest heap, by 2.0 eV."], "members": [{"member": "2 atoms", "note": "A reacted structure lies 0.6 eV lower in r²SCAN+rVV10. Its own record lists doubts.", "r²SCAN+rVV10": 1.68, "PBEsol": 1.93, "rev-vdW-DF2": 1.59, "HSE06+D3(BJ)": 2.67}, {"member": "3 atoms", "note": "A reacted structure lies 0.6 eV lower in r²SCAN+rVV10. Its own record lists doubts.", "r²SCAN+rVV10": 1.79, "PBEsol": 2.1, "rev-vdW-DF2": 2.14}, {"member": "4 atoms", "note": "Its own record lists doubts.", "r²SCAN+rVV10": 2.97, "PBEsol": 3.13, "rev-vdW-DF2": 2.61}, {"member": "5 atoms", "note": "Its flat form's atoms differ in height by 1.0 Å, so that form isn't a level layer. Its own record lists doubts.", "r²SCAN+rVV10": 3.11, "PBEsol": 3.63, "rev-vdW-DF2": 3.4}, {"member": "6 atoms", "note": "Its flat form's atoms differ in height by 1.1 Å, so that form isn't a level layer. Its own record lists doubts.", "r²SCAN+rVV10": 2.19, "PBEsol": 2.15, "rev-vdW-DF2": 2.09}], "agreement": {"margin": 0.05, "all methods": {"on_each_member's_sign": {"agree": 5, "disagree": 0}, "on_each_pair's_order": {"agree": 9, "disagree": 0, "too_close_to_tell": 1}}, "PBEsol against r²SCAN+rVV10": {"on_each_member's_sign": {"agree": 5, "disagree": 0}, "on_each_pair's_order": {"agree": 9, "disagree": 0, "too_close_to_tell": 1}, "mean_difference": 0.24, "mean_absolute_difference_as_percent_of_the_mean_size": 10.9, "mean_absolute_difference_in_changes_between_members_as_percent_of_their_mean_size": 31.4}, "rev-vdW-DF2 against r²SCAN+rVV10": {"on_each_member's_sign": {"agree": 5, "disagree": 0}, "on_each_pair's_order": {"agree": 9, "disagree": 0, "too_close_to_tell": 1}, "mean_difference": 0.018, "mean_absolute_difference_as_percent_of_the_mean_size": 10.1, "mean_absolute_difference_in_changes_between_members_as_percent_of_their_mean_size": 44.8}}}, {"quantity": "energy per atom over the bulk metal, in eV", "methods_and_checks": ["Slab DFT in our DFT code, on the lowest flat and heaped clusters that a search with learned potentials and DFT found. Each semilocal method relaxed those, and any hybrid's or VASP's values are single points. A positive binding is a gain. One that breaks or much stretches a bond of the slab counts as reacted, and is used only where no other was found, or where most clusters react. A cluster is heaped if an atom sits on top of others, or stands over 1.2 Å above one and clearly further from the slab, so an upright one counts. Any other is called flat, and can be tilted, puckered or even three-dimensional. Either may be a saddle. This method missed our own marks against measurements. In r²SCAN+rVV10, dimers' binding on metals had a median error of 47% (0.09 eV; always guessing the measured median gives 34%), too strong in 6 of 14, with the right sign in 10 of 11 changes over 0.1 eV. Lone atoms' binding, nearly all on metals, had a median error of 26% (0.53 eV; always guessing the measured median gives 15%), too strong in 21 of 26, with the right sign in 48 of 62 changes over 0.1 eV. Whether the flat cluster of six is the lower gave the observed wetting in 50 of 59 pairs, and wrongly said 'wets' in 9 and 'does not wet' in 0, while guessing that metals alone are wetted gets 50. No nitride, silica or passivated face was among these. The search can miss a form's lowest cluster, and the slab, its mesh or a sheet's cell can be too small. A search of twice the effort from another seed, on 25 random pairs whose surface mostly stays intact, ended over 0.1 eV lower for 8 of 129 structures and as much higher for 1 (by at most 1.2 eV, or 11% of that one's binding against free atoms). It found 6 forms that the first hadn't, and missed 3. With a denser mesh (and a metal one layer thicker) or a wider sheet, the binding per atom of 12 clusters of four against free atoms moved by at most 0.09 eV (2%). Heaped less flat moved by at most 0.11 eV (10% of its mean size), but for one case whose new search missed the lowest heap, by 2.0 eV."], "members": [{"member": "2 atoms", "note": "A reacted structure lies 0.6 eV lower in r²SCAN+rVV10. Its own record lists doubts.", "r²SCAN+rVV10": 3.59, "PBEsol": 3.54, "rev-vdW-DF2": 3.44}, {"member": "3 atoms", "note": "A reacted structure lies 0.6 eV lower in r²SCAN+rVV10. Its own record lists doubts.", "r²SCAN+rVV10": 3.27, "PBEsol": 3.17, "rev-vdW-DF2": 2.99}, {"member": "4 atoms", "note": "Its own record lists doubts.", "r²SCAN+rVV10": 2.82, "PBEsol": 2.72, "rev-vdW-DF2": 2.65}, {"member": "5 atoms", "note": "Its flat form's atoms differ in height by 1.0 Å, so that form isn't a level layer. Its own record lists doubts.", "r²SCAN+rVV10": 2.52, "PBEsol": 2.35, "rev-vdW-DF2": 2.29}, {"member": "6 atoms", "note": "Its flat form's atoms differ in height by 1.1 Å, so that form isn't a level layer. Its own record lists doubts.", "r²SCAN+rVV10": 2.48, "PBEsol": 2.35, "rev-vdW-DF2": 2.26}], "agreement": {"margin": 0.04, "all methods": {"on_each_member's_sign": {"agree": 5, "disagree": 0}, "on_each_pair's_order": {"agree": 9, "disagree": 0, "too_close_to_tell": 1}}, "PBEsol against r²SCAN+rVV10": {"on_each_member's_sign": {"agree": 5, "disagree": 0}, "on_each_pair's_order": {"agree": 9, "disagree": 0, "too_close_to_tell": 1}, "mean_difference": -0.11, "mean_absolute_difference_as_percent_of_the_mean_size": 3.7, "mean_absolute_difference_in_changes_between_members_as_percent_of_their_mean_size": 9.1}, "rev-vdW-DF2 against r²SCAN+rVV10": {"on_each_member's_sign": {"agree": 5, "disagree": 0}, "on_each_pair's_order": {"agree": 9, "disagree": 0, "too_close_to_tell": 1}, "mean_difference": -0.21, "mean_absolute_difference_as_percent_of_the_mean_size": 7.2, "mean_absolute_difference_in_changes_between_members_as_percent_of_their_mean_size": 10.8}}}, {"quantity": "heaped less flat, for the whole cluster (positive if flat is lower), in eV", "methods_and_checks": ["Slab DFT in our DFT code, on the lowest flat and heaped clusters that a search with learned potentials and DFT found. Each semilocal method relaxed those, and any hybrid's or VASP's values are single points. A positive binding is a gain. One that breaks or much stretches a bond of the slab counts as reacted, and is used only where no other was found, or where most clusters react. A cluster is heaped if an atom sits on top of others, or stands over 1.2 Å above one and clearly further from the slab, so an upright one counts. Any other is called flat, and can be tilted, puckered or even three-dimensional. Either may be a saddle. This method missed our own marks against measurements. In r²SCAN+rVV10, dimers' binding on metals had a median error of 47% (0.09 eV; always guessing the measured median gives 34%), too strong in 6 of 14, with the right sign in 10 of 11 changes over 0.1 eV. Lone atoms' binding, nearly all on metals, had a median error of 26% (0.53 eV; always guessing the measured median gives 15%), too strong in 21 of 26, with the right sign in 48 of 62 changes over 0.1 eV. Whether the flat cluster of six is the lower gave the observed wetting in 50 of 59 pairs, and wrongly said 'wets' in 9 and 'does not wet' in 0, while guessing that metals alone are wetted gets 50. No nitride, silica or passivated face was among these. The search can miss a form's lowest cluster, and the slab, its mesh or a sheet's cell can be too small. A search of twice the effort from another seed, on 25 random pairs whose surface mostly stays intact, ended over 0.1 eV lower for 8 of 129 structures and as much higher for 1 (by at most 1.2 eV, or 11% of that one's binding against free atoms). It found 6 forms that the first hadn't, and missed 3. With a denser mesh (and a metal one layer thicker) or a wider sheet, the binding per atom of 12 clusters of four against free atoms moved by at most 0.09 eV (2%). Heaped less flat moved by at most 0.11 eV (10% of its mean size), but for one case whose new search missed the lowest heap, by 2.0 eV."], "members": [{"member": "3 atoms", "note": "A reacted structure lies 0.6 eV lower in r²SCAN+rVV10. Its own record lists doubts.", "r²SCAN+rVV10": 0.1, "PBEsol": -0.01, "rev-vdW-DF2": -0.08}, {"member": "4 atoms", "note": "Its own record lists doubts.", "r²SCAN+rVV10": 0.34, "PBEsol": 0.29, "rev-vdW-DF2": 0.01, "HSE06+D3(BJ)": 0.3}, {"member": "5 atoms", "note": "Its flat form's atoms differ in height by 1.0 Å, so that form isn't a level layer. Its own record lists doubts.", "r²SCAN+rVV10": -1.83, "PBEsol": -1.94, "rev-vdW-DF2": -1.86}, {"member": "6 atoms", "note": "Its flat form's atoms differ in height by 1.1 Å, so that form isn't a level layer. Its own record lists doubts.", "r²SCAN+rVV10": -2.29, "PBEsol": -2.29, "rev-vdW-DF2": -2.28, "HSE06+D3(BJ)": -2.0}], "agreement": {"margin": 0.05, "all methods": {"on_each_member's_sign": {"agree": 2, "disagree": 1, "too_close_to_tell": 1}, "on_each_pair's_order": {"agree": 6, "disagree": 0}}, "PBEsol against r²SCAN+rVV10": {"on_each_member's_sign": {"agree": 3, "disagree": 0, "too_close_to_tell": 1}, "on_each_pair's_order": {"agree": 6, "disagree": 0}, "mean_difference": -0.0675, "mean_absolute_difference_as_percent_of_the_mean_size": 5.9, "mean_absolute_difference_in_changes_between_members_as_percent_of_their_mean_size": 4.0}, "rev-vdW-DF2 against r²SCAN+rVV10": {"on_each_member's_sign": {"agree": 2, "disagree": 1, "too_close_to_tell": 1}, "on_each_pair's_order": {"agree": 6, "disagree": 0}, "mean_difference": -0.132, "mean_absolute_difference_as_percent_of_the_mean_size": 12.1, "mean_absolute_difference_in_changes_between_members_as_percent_of_their_mean_size": 11.9}, "HSE06+D3(BJ) against r²SCAN+rVV10": {"on_each_member's_sign": {"agree": 2, "disagree": 0}, "on_each_pair's_order": {"agree": 1, "disagree": 0}, "mean_difference": 0.125, "mean_absolute_difference_as_percent_of_the_mean_size": 12.5, "mean_absolute_difference_in_changes_between_members_as_percent_of_their_mean_size": 12.5}}}]}